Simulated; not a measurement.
{"property": "binding of a point defect to a dislocation", "host": "Nb", "host_structure": "bcc", "dislocation": "1/2⟨111⟩ 71° mixed dislocation", "burgers_vector": "1/2⟨111⟩, 2.83 Å long", "line": "⟨111⟩", "glide_plane": "{110}", "defect": "Sn in place of Nb", "series": ["Substitutes for Nb, and its vacancy, at the 1/2⟨111⟩ 71° mixed dislocation in Nb, by defect", "Sn in place of Nb at the dislocations of Nb, by dislocation", "Substitutional Sn at the 1/2⟨111⟩ 71° mixed dislocation in bcc elements, by host"], "definition": "The defect's energy in the perfect crystal less that at its best place found at the core, each over the same cell without it, so that a positive value means attraction. The defect is defined by the atoms added and removed, and may take any shape.", "cell": "A periodic cell of 414 atoms, 8.5 Å long along the line, has two straight dislocations of opposite sign. Each lies 19 Å from the nearest other, and the cell was strained to cancel its mean normal stresses across the line, which leaves shear stresses of up to 0.2 GPa. One dislocation takes the defect.", "method": "Plane-wave PAW DFT in our DFT code, at 0 K, with no vibrations or spin–orbit coupling. Every run has a cutoff of 330 eV (the middle of its fade, and below the program's default for many elements) and Gaussian smearing of 0.25 eV. PBEsol relaxed the structures, at its own lattice. The values in r²SCAN and RPBE are single points on those, scaled to each one's own volume. Each supercell's energy follows our DFT code's search for lower electronic states, magnetic ones included. The reference is a perfect supercell of 216 atoms with the same length along the line. Forces are under 0.02 eV/Å, with the atoms over 11 Å across the line from the defect held, on a 1×1×2 k-mesh that is shifted by a quarter step. Half-shifted meshes of 2×2×7 and 3×3×7 in the two cells, run from the same moments with no new search, change PBEsol's binding by +0.09 eV, which is added to each method's value. They also decide between places within 0.08 eV.", "search": "At the core the learned potential PET-MAD made 32 relaxations, from unlike sites and from random leaps. DFT relaxed 4 structures: the lowest of those and some sites picked for their strain or bonding. The perfect crystal was searched likewise, with 1 in DFT.", "known_errors": "This kind of calculation narrowly missed its check against measurements. r²SCAN gave 9 of 13 bindings within a factor of 1.5 (median error 18%), while H in Al, N in Fe, O in Ta and Ag in Al were 36 to 70% too weak. Differences between like cases had 13 of 16 signs right, but a median error of 53%, where 50% was allowed. That covers only the hosts Al, Fe, Ni, Cu, Ag, Ta and W. In a test with embedded-atom potentials, this cell bound a vacancy 14% more strongly in W and 15% more strongly in Fe than a cell over twice as wide. In 5 DFT repeats, a line at least half as long again changed the binding by 0.015 eV (3%) on average. In 11 random cases, a search twice as wide and from another seed changed none by over 0.03 eV (3%). On nine bindings in Al, Cu, Mo and W, eight of them in smaller cells, r²SCAN in VASP differed by 0.012 eV (2%) on average, and by at most 0.035 eV (9%). On 27 in Al, Nb and Ta it differed by 0.029 eV (4%) on average, and most for Fe, whose moments differed too: by 0.12 eV (14%) in Ta, and by 0.23 eV in Nb, where our DFT code found no binding. In 58 tests of r²SCAN, PBEsol and RPBE on small cells, these settings gave forces within 0.5% of those at 600 eV with the default cores.", "doubts": ["Some of these results are doubtful; see the notes after them."], "binding_energy_eV": {"PBEsol": -0.01, "r²SCAN": -0.07, "RPBE": 0.03}, "agreement": "At least one is within 0.03 eV of zero, so the sign is unsure. They span 0.10 eV, or 273% of their mean size.", "by_place": {"about": "PBEsol's binding at each unlike place that it relaxed, on the relaxations' mesh, plus the finer meshes' change of the best place's binding. So the other rows can be 0.1 eV off.", "columns": ["x from the core's middle (Å)", "y", "the clean site's volume (% over the crystal's)", "nearest atoms", "binding (eV)"], "rows": [[1.5, 1.9, 10.0, "13 Nb at 2.86–3.52 Å", -0.01], [14.1, 0.1, -0.1, "14 Nb at 2.87–3.27 Å", -0.03, "between the dislocations"], [-4.4, 2.0, 3.4, "14 Nb at 2.85–3.51 Å", -0.1], [1.3, -0.7, -4.1, "12 Nb at 2.70–3.27 Å", -0.14]]}, "structures_in_PBEsol": {"about": "Of the main states. Atoms are given in Å from the guest, with z along the line, and at the core y normal to {110}. The crystal's nearest neighbours are 2.83 Å apart. A Löwdin charge depends on its basis, and suits only a comparison of the two places.", "clean_core": {"atoms_unlike_the_crystal's_by_common_neighbour_analysis_in_2.83_ang_of_line": {"other": 4}}, "at_the_core": {"ang_from_the_core's_middle": 2.5, "side": "away from the extra half-plane (stretched)", "clean_site's_Voronoi_volume_percent_over_the_crystal's": 10.0, "nearest_atoms": "13 Nb at 2.86–3.52 Å", "ang_off_its_site": 0.09, "host_atoms_that_moved_over_0.3_bonds": 0, "Lowdin_charge_e": -0.4, "moment_added_to_the_cell_muB": 0.0, "atoms": ["Sn 0.00 0.00 0.00", "Nb 0.00 -0.04 -2.86", "Nb 1.35 2.33 -0.97", "Nb -1.58 2.23 0.89", "Nb -0.31 -2.53 1.35", "Nb -0.02 -0.08 2.90", "Nb -0.35 -2.53 -1.48", "Nb 2.95 0.12 1.09", "Nb 2.11 -2.30 -0.63", "Nb 1.29 2.23 1.89", "Nb -1.51 2.16 -1.97", "Nb -3.12 -0.06 -1.19", "Nb 2.93 0.14 -1.77", "Nb -3.10 -0.06 1.66", "Nb -2.71 -2.60 0.41", "Nb 2.11 -2.35 2.22"]}, "in_the_perfect_crystal": {"nearest_atoms": "14 Nb at 2.87–3.26 Å", "ang_off_its_site": 0.0, "host_atoms_that_moved_over_0.3_bonds": 0, "Lowdin_charge_e": -0.37, "moment_added_to_the_cell_muB": 0.0, "atoms": ["Sn 0.00 0.00 0.00", "Nb 0.00 0.00 -2.87", "Nb 0.00 0.00 2.87", "Nb -1.37 2.38 0.96", "Nb 1.37 -2.38 -0.97", "Nb 2.74 0.00 0.97", "Nb -2.74 0.00 -0.97", "Nb -1.37 -2.38 0.97", "Nb 1.38 2.38 -0.97", "Nb 2.66 0.00 -1.88", "Nb -2.66 0.00 1.88", "Nb -1.33 -2.30 -1.88", "Nb 1.33 2.30 1.88", "Nb -1.33 2.30 -1.88", "Nb 1.33 -2.30 1.88"]}}, "notes_on_the_results": {"doubts": ["The defect is hardly bound or is repelled, so the value is only that of the best place tried, 2 Å from the core's middle, and would tend to zero farther out."]}, "run_times": ["PBEsol relaxation of the host alone in the dipole's cell, with a search for lower electronic states, in our DFT code (414 atoms): 89 s on one H100.", "a search of a defect's sites and shapes, with the learned potential PET-MAD, 2 runs (216 to 414 atoms): 80 to 87 s each on 16 vCPUs (AMD EPYC, Intel Xeon).", "PBEsol relaxation of the defect in the dipole's cell, with a search for lower electronic states, in our DFT code, 4 runs (414 atoms): 81 to 82 s each on one H100.", "PBEsol single point of the host alone in the dipole's cell, on a finer mesh, in our DFT code (414 atoms): 35 s on one H100.", "PBEsol single point of the defect in the dipole's cell, on a finer mesh, in our DFT code (414 atoms): 31 s on one H100.", "r²SCAN single point of the defect in the dipole's cell, with a search for lower electronic states, in our DFT code (414 atoms): 144 s on one H100.", "r²SCAN single point of the host alone in the dipole's cell, with a search for lower electronic states, in our DFT code (414 atoms): 125 s on one H100.", "RPBE single point of the defect in the dipole's cell, with a search for lower electronic states, in our DFT code (414 atoms): 71 s on one H100.", "RPBE single point of the host alone in the dipole's cell, with a search for lower electronic states, in our DFT code (414 atoms): 71 s on one H100.", "PBEsol relaxation of the host alone in the perfect supercell, with a search for lower electronic states, in our DFT code (216 atoms): 707 s on 16 vCPUs (AMD EPYC).", "PBEsol relaxation of the defect in the perfect supercell, with a search for lower electronic states, in our DFT code (216 atoms): 28 s on one H100.", "PBEsol single point of the host alone in the perfect supercell, on a finer mesh, in our DFT code (216 atoms): 22 s on one H200.", "PBEsol single point of the defect in the perfect supercell, on a finer mesh, in our DFT code (216 atoms): 20 s on one H100.", "r²SCAN single point of the defect in the perfect supercell, with a search for lower electronic states, in our DFT code (216 atoms): 41 s on one H100.", "r²SCAN single point of the host alone in the perfect supercell, with a search for lower electronic states, in our DFT code (216 atoms): 1,597 s on 16 vCPUs (AMD EPYC).", "RPBE single point of the defect in the perfect supercell, with a search for lower electronic states, in our DFT code (216 atoms): 26 s on one H100.", "RPBE single point of the host alone in the perfect supercell, with a search for lower electronic states, in our DFT code (216 atoms): 891 s on 16 vCPUs (AMD EPYC)."]}